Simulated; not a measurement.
{"formula": "RaIn2I8", "space_group": "C2/m", "property": "Bader charges", "method": {"name": "r²SCAN+rVV10, with Bader's analysis of the density", "program": "our DFT code", "known_error": "In our tests on over 100 crystals, our DFT code's and VASP's mean charges of an element differed by 0.01 e in the median, and by about 0.3 e at most, in perchlorates, where our DFT code's match a calculation with all the electrons."}, "notes": ["Sites are numbered by element in the order of the structure's list, and are given only where an element's atoms differ by 0.05 e or more.", "A Bader charge is not an oxidation state: in a salt it's usually smaller, and in an alloy it also counts how the atoms share the space.", "Our own script averages the atoms' charges, and gives any maximum of the density on a bond between two like atoms of a non-metal or metalloid to those atoms.", "The values leave out spin–orbit coupling.", "The remaining notes are on the crystal's structure and ground state.", "Nearly all the compounds of Ra from which the hull is built are copies of like elements' compounds, so a missing competing phase is likelier than usual.", "The gap of a halide in r²SCAN+rVV10 is typically 25 to 35% too narrow, by our tests.", "With spin–orbit coupling a gap in r²SCAN+rVV10 is usually too narrow, so it needn't be nearer the real one than the gap without."], "caution": "The crystal's structure or ground state is in some doubt; see the notes after the results.", "values": {"mean_charges_e": {"Ra": 1.59, "In": 1.16, "I": -0.49}, "charges_of_unlike_sites_e": {"I1": -0.53, "I2": -0.46, "I3": -0.48}, "mean_basin_volumes_Å3": {"Ra": 35.6, "In": 21.4, "I": 53.1}}, "structure": {"cell": {"a": 15.244, "b": 8.268, "c": 8.663, "beta": 107.96}, "sites": [["Ra", "2a", 0, 0, 0], ["In", "4i", 0.2034, 0, 0.6884], ["I", "4i", 0.1862, 0, 0.3623], ["I", "4i", 0.3905, 0, 0.8152], ["I", "8j", 0.1145, 0.2547, 0.7756]], "relaxed_in": "r²SCAN+rVV10", "starting_structure": "a guess, made by putting other elements into another crystal's structure, with its cell estimated from like compounds, by learned potentials and a fit to DFT's volumes"}, "ground_state": {"method": "r²SCAN+rVV10", "program": "our DFT code", "energy_above_hull_meV_per_atom": 51, "magnetic_order": "none"}, "notes_on_the_results": {"notes": ["The basins leave out 3% of the cell, where the density is under 0.001 electrons per bohr³.", "The remaining notes are on the crystal's structure and ground state.", "The crystal's relaxation moved far from the starting structure."]}, "run_times": {"this_property": ["Our DFT code, r²SCAN+rVV10 single point with Bader charges (11 atoms, 96 k-points): 39 s on 16 vCPUs (Intel Xeon)."]}}